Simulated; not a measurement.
{"formula": "Y2MnRh3", "space_group": "R-3m", "property": "orbital make-up of the electronic states", "method": {"name": "r²SCAN, with Löwdin's projections of the states", "program": "our DFT code", "known_error": "In our tests on 61 crystals, our DFT code and VASP agreed within 0.05 eV on a centre and 1 point on a share nine times in ten, but another choice of orbitals often changes a share by 10 to 60% of itself, and typically moves a centre by 0.1 eV, or by 0.3 for an early metal's d and 0.7 for a metal's p."}, "notes": ["Our DFT code projects the states on free atoms' orbitals, made orthogonal by Löwdin's method, and our own script averages over energy, so counts and shares are approximate.", "A shell's centre is the mean energy of the middle 80% of its filled states, over all its element's atoms, and its marks are the means around their 10% and 90% points. Its count includes its share of the bonds, so a formally empty shell has one too.", "Energies are from the Fermi level, and states are counted down to −12 eV, or −17 for Y 4d. A shell may have gaps between its marks, so its centre is a mean and needn't be a level. Weight in a distant band can pull a mark far out, and the centre too.", "Densities of states are of both spins, and are converged to about 5%, except beside narrow peaks and in dips. Those at the Fermi level are averaged over about 0.1 eV, so beside a steep edge they take in its tail.", "The rest of the states lies in shells that aren't named, such as most elements' outer s, or in no orbital, as between the atoms. Most metals' empty p shells aren't projected on, so their neighbours' counts and shares take in part of that weight.", "The d shell of Y is wide enough to take in part of the neighbours' states, so its weight in the filled states and at the Fermi level can be too high.", "The remaining notes are on the crystal's structure and ground state.", "r²SCAN can give a metal moments that are too large, or that the real one lacks, and can choose the wrong order."], "caution": "The crystal's structure or ground state is in some doubt; see the notes after the results.", "structure": {"cell": {"a": 5.529, "c": 12.098}, "sites": [["Y", "6c", 0, 0, 0.371], ["Mn", "3a", 0, 0, 0], ["Rh", "9d", 0.5, 0, 0.5]], "relaxed_in": "r²SCAN", "starting_structure": "a guess, made by putting other elements into another crystal's structure, and relaxing or resizing it with learned potentials"}, "values": {"filled_shells": {"Y 4d": {"electrons_per_atom": 2.1, "centre_eV": -2.38, "lower_mark_eV": -4.2, "upper_mark_eV": -0.4}, "Mn 3d": {"electrons_per_atom": 5.5, "centre_eV": -2.88, "lower_mark_eV": -4.3, "upper_mark_eV": -0.9}, "Rh 4d": {"electrons_per_atom": 8.4, "centre_eV": -2.47, "lower_mark_eV": -4.1, "upper_mark_eV": -0.9}}, "states_at_the_fermi_level_per_eV_per_atom": 0.52, "mean_states_per_eV_per_atom_in_ranges_from_the_fermi_level": {"−1.5 to 0 eV": 1.03, "−0.3 to 0 eV": 0.64, "0 to 0.3 eV": 0.47, "0 to 1.5 eV": 0.6}, "shares_at_the_fermi_level_percent": {"Rh 4d": 38, "Y 4d": 29, "Mn 3d": 15, "the rest": 18}, "states_at_the_fermi_level_per_eV_per_atom_of_its_element": {"Y 4d": 0.46, "Mn 3d": 0.47, "Rh 4d": 0.4}}, "ground_state": {"method": "r²SCAN", "program": "our DFT code", "energy_above_hull_meV_per_atom": 0, "magnetic_order": "antiferromagnetic"}, "notes_on_the_results": {"notes": ["Within 1.5 eV of the Fermi level the density of states, per eV and atom and averaged over about 0.1 eV, is highest (1.55) at −1.25 eV. Within 1.5 eV of the Fermi level it is lowest (0.41) at +0.25 eV.", "The remaining notes are on the crystal's structure and ground state.", "In its magnetic order, a distortion strains the crystal by up to 0.4%, which is averaged out in the structure that is given."]}, "run_times": {"this_property": ["Our DFT code, r²SCAN single point with density of states (12 atoms, 8×8×8 k-mesh, 15×15×15 k-mesh for the density of states, spin-polarised): 4.0 min on 16 vCPUs (AMD EPYC)."]}}